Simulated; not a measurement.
{"material": "C2/c LiTa₃O₈(110) on Fd-3m Ca₂Nb₂O₇(110)", "family": "junctions of semiconductors and insulators", "design": {"substrate": "Ca2Nb2O7", "film": "LiTa3O8", "fit": 1}, "method": "One abrupt interface between two stoichiometric slabs in vacuum, at 0 K, with the film strained to the substrate. Indices are on the axes of each space group's standard setting. Each crystal was relaxed beforehand in r²SCAN+rVV10 in VASP. The learned potential PET-MAD ranked its faces and endings, and with D3 chose the arrangement, and but for magnetic metals and some other magnets set the film's thinning and inner displacements and each slab's far face, which DFT holds as they are. r²SCAN+rVV10 in our DFT code (PAW, 480 eV, dipole correction) relaxed up to 6 Å on each side of the interface, and the same atoms of each slab alone, for up to three pairs of endings. The values are those of the pair with the highest work of separation less the cost of its two cuts, which is the potential's less what the bare slabs gain in DFT. Band edges are those of the unstrained bulk crystals in HSE06, plus any spin–orbit shift from r²SCAN in VASP, lined up by the atoms' potentials in each slab's middle, and followed to the interface along any field there.", "check_against_measurements": {"summary": "The valence offsets were compared with published measurements on 103 pairs, whatever face was measured, and the conduction offsets on 40, many of them derived from measured gaps. They were 0.91 and 0.93 eV off (root mean square). Half of the valence offsets were within 0.38 eV, but 19 missed by over 1 eV, and the worst by 3.9 eV. Sorted afterwards, those with a face that is said to be made neutral by a partly filled plane, or with a warning of a field, did no better than predicting no change, and those with a gap of over 6 eV were about 1.2 eV off. The work and the dipole are unchecked. About a fifth of the library was added after this comparison: most of its magnets, ordered alloys and semimetals, every crystal of over 24 atoms, and those with Pr, Nd or a noble gas.", "properties": {"valence offset": {"bar": "missed, with a mean error in a change of 0.92 eV, against a bar of 0.35 and 1.76 for predicting no change", "least_change_taken_as_resolved": "0.95 eV"}, "conduction offset": {"bar": "missed, with a mean error in a change of 0.70 eV, against a bar of 0.35 and 1.42 for predicting no change", "least_change_taken_as_resolved": "0.95 eV"}}}, "known_limit": "Our DFT code often warns that a k-mesh, which is shifted off Γ, lacks the crystal's symmetry. For 107 bulk crystals with that warning, the HSE06 gaps were within 0.1 eV of VASP's. Its effect on the slabs is untested.", "warnings": ["Nothing tests how far the two crystals would react in time, or whether this interface could be grown. Other faces, endings or oxygen contents can give very different values."], "caution": "Some of these results are doubtful; see the notes after them.", "substrate": {"formula": "Ca2Nb2O7", "space_group": "Fd-3m", "lattice_lengths_A": [10.415, 10.415, 10.415], "face": "(110)", "cells_in_the_ending": 1, "outer_planes_before_relaxing": "O₂, CaNb at 0.4 Å, O₂ at 0.8 Å, Ca₂Nb₂O₆ at 2.3 Å (the cut goes through a plane of O₄, and leaves it partly filled, with O₂)", "on_the_relaxed_bare_face": "each element's outermost atom lies at a depth of 0.0 Å for O, 0.5 Å for Nb and 0.5 Å for Ca", "hse06_gap_eV": 2.93, "r2scan_rvv10_gap_without_spin_orbit_coupling_eV": 2.0, "spin_orbit_coupling_included": true, "bare_ionisation_energy_eV": 6.07, "bare_electron_affinity_eV": 3.14}, "film": {"formula": "LiTa3O8", "space_group": "C2/c", "lattice_lengths_A": [9.385, 11.5, 5.027], "face": "(110)", "cells_in_the_ending": 1, "outer_planes_before_relaxing": "O, O at 1.3 Å, LiTaO at 1.8 Å, O at 2.1 Å (the cut goes through a plane of O₂, and leaves it partly filled, with O)", "on_the_relaxed_bare_face": "each element's outermost atom lies at a depth of 0.0 Å for O, 1.6 Å for Ta and 2.3 Å for Li", "note": "The lattice lengths are the unstrained crystal's, and the bare levels the strained film's.", "hse06_gap_eV": 4.91, "r2scan_rvv10_gap_without_spin_orbit_coupling_eV": 3.9, "spin_orbit_coupling_included": true, "bare_ionisation_energy_eV": 9.96, "bare_electron_affinity_eV": 5.05}, "fit": "2 cells of LiTa₃O₈(110) on 1 of Ca₂Nb₂O₇(110), with [1-10] along [1-10], in 76.7 Å² and 254 atoms; the film is strained by +3.6% and −0.8% in the plane and −0.9% along its normal", "values": {"valence_offset_eV": -2.02, "conduction_offset_eV": -0.04, "work_of_separation_J_per_m2": 1.19, "shortest_distance_across_A": 1.91, "interface_dipole_eV": 1.87, "alignment": "between types I and II, as the two conduction edges are nearly level"}, "standard_errors": {}, "definitions": {"valence_offset_eV": "The film's valence edge less the substrate's.", "conduction_offset_eV": "The film's conduction edge less the substrate's.", "work_of_separation_J_per_m2": "The energy to part the interface into two relaxed slabs, with the film still strained.", "shortest_distance_across_A": "The shortest distance between an atom of the substrate and one of the film.", "interface_dipole_eV": "How far joining raises the film's levels against the substrate's, from where a common vacuum level puts them."}, "search": ["the learned potential PET-MAD, with D3's dispersion, relaxed 32 placings of 2 pairs of endings, and has a work of separation of 1.19 J/m² for this one", "Ca₂Nb₂O₇ ends, before relaxing and in one cell of its face, in O₂, CaNb at 0.4 Å, O₂ at 0.8 Å, Ca₂Nb₂O₆ at 2.3 Å (the cut goes through a plane of O₄, and leaves it partly filled, with O₂)", "LiTa₃O₈ ends, before relaxing and in one cell of its face, in O, O at 1.3 Å, LiTaO at 1.8 Å, O at 2.1 Å (the cut goes through a plane of O₂, and leaves it partly filled, with O)"], "other_endings": ["in the same DFT with LiTa₃O₈ ending in Li, O at 0.6 Å, O at 1.8 Å, TaO at 2.4 Å (the cut goes through a plane of O₂, and leaves it partly filled, with O), which ranks 0.54 J/m² behind: valence offset −1.77 eV, conduction offset +0.21 eV, dipole −0.17 eV and work of separation 0.67 J/m², with a bare ionisation energy of 7.67 eV for LiTa₃O₈ and Li–O nearest across (its joined cell's furthest atom, of Li, moved 2.84 Å; less sure, for a rearranged joined cell and the start of a reaction or of mixing)"], "bonding": "shortest distance across 1.91 Å (Ta–O, the film's atom first); contacts within 1.17 times their covalent radii and 0.7 Å of both atoms' shortest: Ta–O 1.3 per nm² at 1.91 Å, Li–O 2.6 per nm² at 1.92–2.07 Å, O–Nb 1.3 per nm² at 2.12 Å, O–Ca 3.9 per nm² at 2.24–2.59 Å", "structure": {"cell_A": [[7.365, 0.0, 0.0], [0.0, 10.415, 0.0], [0.0, 0.0, 56.0]], "symbols": "O O Ca Nb O O Ca Ca Nb Nb O O O O O O O O O O Ca Ca Nb Nb O O O O Ca Ca Nb Nb O O O O O O O O O O Ca Ca Nb Nb O O O O Ca Ca Nb Nb O O O O O O O O O O Ca Ca Nb Nb O O O O Ca Ca Nb Nb O O O O O O O O O O Ca Ca Nb Nb O O O O Ca Ca Nb Nb O O O O O O O O Ca Nb O O O O Ta Li O O O O Ta Ta O O O O Ta Ta O O O O Li Ta O O O O Ta Li O O O O Ta Ta O O O O Ta Ta O O O O Li Ta O O O O Ta Li O O O O Ta Ta O O O O Ta Ta O O O O Li Ta O O O O Ta Li O O O O Ta Ta O O O O Ta Ta O O O O Li Ta O O O O Ta Li O O O O Ta Ta O O O O Ta Ta O O O O Li Ta O O O O Ta Li O O O O Ta Ta O O O O Ta Ta O O O O Li Ta O O", "substrate_atoms": 110, "positions_from_the_learned_potential_A": [[5.86, 2.87, 6.95], [1.49, 2.87, 6.94], [3.67, 4.01, 7.5], [7.36, 3.79, 7.45], [1.39, 5.42, 7.71], [5.99, 5.42, 7.71], [1.87, 1.32, 9.15], [5.48, 1.32, 9.16], [1.74, 6.42, 9.27], [5.61, 6.42, 9.27], [3.68, 2.78, 9.22], [7.36, 0.31, 9.42], [0.0, 7.29, 9.18], [3.68, 6.15, 8.9], [0.0, 3.28, 9.25], [3.68, 10.12, 9.21], [1.47, 5.23, 10.66], [2.25, 7.93, 10.43], [5.12, 7.93, 10.43], [5.89, 5.23, 10.66], [0.0, 9.17, 10.96], [3.68, 3.81, 11.19], [7.36, 3.81, 11.14], [3.68, 9.24, 10.81], [5.9, 2.68, 11.45], [5.1, 0.07, 11.48], [2.26, 0.07, 11.48], [1.46, 2.67, 11.46], [5.52, 6.51, 12.89], [1.84, 6.51, 12.89], [5.52, 1.3, 12.89], [1.84, 1.3, 12.89], [0.0, 7.81, 12.89], [3.68, 5.21, 12.89], [3.68, 2.01, 12.89], [0.0, 0.6, 12.89], [3.68, 8.41, 12.89], [0.0, 4.61, 12.89], [5.1, 0.0, 14.31], [5.94, 2.6, 14.31], [1.42, 2.6, 14.31], [2.26, 0.0, 14.31], [3.68, 3.91, 14.73], [0.0, 9.11, 14.73], [3.68, 9.11, 14.73], [0.0, 3.91, 14.73], [2.26, 7.81, 15.15], [1.42, 5.21, 15.15], [5.94, 5.21, 15.15], [5.1, 7.81, 15.15], [1.84, 1.3, 16.57], [5.52, 1.3, 16.57], [1.84, 6.51, 16.57], [5.52, 6.51, 16.57], [3.68, 2.6, 16.57], [0.0, 0.0, 16.57], [0.0, 7.22, 16.57], [3.68, 5.8, 16.57], [0.0, 3.2, 16.57], [3.68, 9.82, 16.57], [1.42, 5.21, 17.99], [2.26, 7.81, 17.99], [5.1, 7.81, 17.99], [5.94, 5.21, 17.99], [0.0, 9.11, 18.41], [3.68, 3.91, 18.41], [0.0, 3.91, 18.41], [3.68, 9.11, 18.41], [5.94, 2.6, 18.83], [5.1, 0.0, 18.83], [2.26, 0.0, 18.83], [1.42, 2.6, 18.83], [5.53, 6.57, 20.21], [1.89, 6.61, 20.11], [5.44, 1.3, 20.19], [1.77, 1.25, 20.25], [0.01, 7.85, 20.27], [3.71, 5.27, 20.17], [3.67, 2.05, 20.22], [7.33, 0.61, 20.24], [3.71, 8.46, 20.25], [7.31, 4.62, 20.23], [5.12, 0.04, 21.66], [5.88, 2.62, 21.71], [1.39, 2.65, 21.6], [2.26, 0.04, 21.65], [3.64, 3.86, 21.88], [7.36, 9.2, 22.12], [3.73, 9.27, 22.33], [7.27, 3.83, 22.06], [2.23, 7.93, 22.61], [1.52, 5.28, 22.21], [6.03, 5.32, 22.52], [5.16, 7.95, 22.83], [1.76, 1.37, 23.88], [5.39, 1.25, 23.93], [1.9, 6.37, 23.59], [5.65, 6.5, 24.02], [3.59, 2.66, 23.71], [7.31, 0.24, 23.72], [0.12, 7.04, 24.15], [3.74, 5.86, 23.76], [0.26, 3.48, 23.9], [3.61, 10.07, 23.93], [1.81, 5.31, 25.29], [5.88, 4.86, 25.2], [3.77, 4.03, 25.31], [0.3, 4.3, 25.79], [0.13, 5.54, 27.37], [1.0, 2.77, 26.38], [2.64, 10.37, 49.06], [4.08, 2.97, 47.74], [3.1, 9.82, 47.5], [6.58, 9.72, 46.78], [4.9, 0.32, 47.13], [1.44, 8.79, 46.97], [2.56, 1.12, 46.36], [6.48, 2.54, 46.34], [4.64, 1.96, 46.23], [0.98, 2.11, 45.9], [3.84, 8.87, 45.25], [0.18, 0.33, 45.31], [4.68, 1.09, 44.45], [1.14, 2.97, 44.26], [4.01, 9.88, 43.63], [0.22, 9.98, 43.52], [5.9, 9.18, 43.47], [2.24, 0.38, 43.41], [3.4, 3.03, 42.67], [7.32, 1.14, 42.58], [5.49, 2.11, 42.33], [1.72, 2.14, 42.34], [0.84, 8.97, 41.87], [4.49, 0.22, 41.73], [1.97, 1.43, 40.62], [5.62, 3.08, 40.49], [4.74, 9.91, 40.02], [0.97, 9.95, 40.02], [6.5, 0.5, 39.78], [3.06, 9.03, 39.68], [4.2, 1.26, 38.99], [0.58, 2.88, 38.91], [6.25, 2.11, 38.82], [2.47, 2.15, 38.81], [5.32, 9.08, 38.08], [1.71, 0.49, 38.04], [6.23, 1.23, 37.11], [2.62, 3.05, 37.07], [5.47, 9.99, 36.34], [1.69, 10.02, 36.33], [7.36, 9.25, 36.24], [3.74, 0.46, 36.16], [4.87, 3.11, 35.47], [1.44, 1.22, 35.37], [6.97, 2.18, 35.13], [3.19, 2.22, 35.13], [2.32, 9.05, 34.66], [5.96, 0.29, 34.53], [3.45, 1.51, 33.42], [7.09, 3.16, 33.28], [6.22, 9.99, 32.81], [2.44, 10.03, 32.82], [0.61, 0.58, 32.57], [4.54, 9.11, 32.48], [5.67, 1.31, 31.74], [2.03, 2.91, 31.68], [0.31, 2.2, 31.59], [3.93, 2.24, 31.59], [6.75, 9.12, 30.89], [3.22, 0.58, 30.75], [0.33, 1.29, 29.83], [4.12, 3.2, 29.92], [6.92, 9.96, 29.26], [3.19, 10.09, 29.04], [1.39, 9.49, 28.78], [5.31, 0.52, 28.81], [6.38, 3.26, 28.3], [3.0, 1.32, 28.12], [1.31, 2.39, 28.24], [4.76, 2.28, 27.88], [3.76, 9.12, 27.43], [5.11, 1.99, 26.15], [2.64, 5.16, 49.06], [4.08, 8.18, 47.74], [3.1, 4.61, 47.5], [6.58, 4.51, 46.78], [4.9, 5.53, 47.13], [1.44, 3.59, 46.97], [2.56, 6.33, 46.36], [6.48, 7.75, 46.34], [4.64, 7.17, 46.23], [0.98, 7.32, 45.9], [3.84, 3.66, 45.25], [0.18, 5.53, 45.31], [4.68, 6.29, 44.45], [1.14, 8.18, 44.26], [4.01, 4.68, 43.63], [0.22, 4.77, 43.52], [5.9, 3.97, 43.47], [2.24, 5.59, 43.41], [3.4, 8.23, 42.67], [7.32, 6.35, 42.58], [5.49, 7.31, 42.33], [1.72, 7.35, 42.34], [0.84, 3.76, 41.87], [4.49, 5.42, 41.73], [1.97, 6.64, 40.62], [5.62, 8.29, 40.49], [4.74, 4.7, 40.02], [0.97, 4.74, 40.02], [6.5, 5.7, 39.78], [3.06, 3.82, 39.68], [4.2, 6.47, 38.99], [0.58, 8.09, 38.91], [6.25, 7.32, 38.82], [2.47, 7.35, 38.81], [5.32, 3.87, 38.08], [1.71, 5.7, 38.04], [6.23, 6.44, 37.11], [2.62, 8.26, 37.07], [5.47, 4.78, 36.34], [1.69, 4.81, 36.33], [7.36, 4.04, 36.24], [3.74, 5.67, 36.16], [4.87, 8.31, 35.47], [1.44, 6.43, 35.37], [6.97, 7.39, 35.13], [3.19, 7.43, 35.13], [2.32, 3.84, 34.66], [5.96, 5.5, 34.53], [3.45, 6.71, 33.42], [7.09, 8.37, 33.28], [6.22, 4.78, 32.81], [2.44, 4.82, 32.82], [0.61, 5.78, 32.57], [4.54, 3.9, 32.48], [5.69, 6.56, 31.77], [2.05, 8.2, 31.68], [0.39, 7.37, 31.66], [3.96, 7.46, 31.57], [6.82, 3.97, 30.88], [3.2, 5.82, 30.83], [0.36, 6.62, 29.89], [4.1, 8.4, 29.86], [6.95, 4.93, 29.1], [3.22, 4.94, 29.12], [1.52, 4.21, 29.13], [5.24, 5.85, 28.87], [6.38, 8.48, 28.13], [2.98, 6.53, 28.04], [1.06, 7.27, 28.04], [4.7, 7.53, 27.66], [3.76, 3.89, 27.54], [5.01, 7.19, 25.89]], "relaxed_positions_A": [[5.86, 2.87, 6.95], [1.49, 2.87, 6.94], [3.67, 4.01, 7.5], [7.36, 3.79, 7.45], [1.39, 5.42, 7.71], [5.99, 5.42, 7.71], [1.87, 1.32, 9.15], [5.48, 1.32, 9.16], [1.74, 6.42, 9.27], [5.61, 6.42, 9.27], [3.68, 2.78, 9.22], [7.36, 0.31, 9.42], [0.0, 7.29, 9.18], [3.68, 6.15, 8.9], [0.0, 3.28, 9.25], [3.68, 10.12, 9.21], [1.47, 5.23, 10.66], [2.25, 7.93, 10.43], [5.12, 7.93, 10.43], [5.89, 5.23, 10.66], [0.0, 9.17, 10.96], [3.68, 3.81, 11.19], [7.36, 3.81, 11.14], [3.68, 9.24, 10.81], [5.9, 2.68, 11.45], [5.1, 0.07, 11.48], [2.26, 0.07, 11.48], [1.46, 2.67, 11.46], [5.52, 6.51, 12.89], [1.84, 6.51, 12.89], [5.52, 1.3, 12.89], [1.84, 1.3, 12.89], [0.0, 7.81, 12.89], [3.68, 5.21, 12.89], [3.68, 2.01, 12.89], [0.0, 0.6, 12.89], [3.68, 8.41, 12.89], [0.0, 4.61, 12.89], [5.1, 0.0, 14.31], [5.94, 2.6, 14.31], [1.42, 2.6, 14.31], [2.26, 0.0, 14.31], [3.68, 3.91, 14.73], [0.0, 9.11, 14.73], [3.68, 9.11, 14.73], [0.0, 3.91, 14.73], [2.26, 7.81, 15.15], [1.42, 5.21, 15.15], [5.94, 5.21, 15.15], [5.1, 7.81, 15.15], [1.84, 1.3, 16.57], [5.52, 1.3, 16.57], [1.84, 6.51, 16.57], [5.52, 6.51, 16.57], [3.68, 2.6, 16.57], [0.0, 0.0, 16.57], [0.0, 7.22, 16.57], [3.68, 5.8, 16.57], [0.0, 3.2, 16.57], [3.68, 9.82, 16.57], [1.42, 5.21, 17.99], [2.26, 7.81, 17.99], [5.1, 7.81, 17.99], [5.94, 5.21, 17.99], [0.0, 9.11, 18.41], [3.68, 3.91, 18.41], [0.0, 3.91, 18.41], [3.68, 9.11, 18.41], [5.94, 2.6, 18.83], [5.1, 0.0, 18.83], [2.26, 0.0, 18.83], [1.42, 2.6, 18.83], [5.53, 6.57, 20.21], [1.9, 6.61, 20.12], [5.45, 1.29, 20.2], [1.78, 1.25, 20.24], [0.01, 7.85, 20.27], [3.71, 5.27, 20.17], [3.68, 2.04, 20.22], [7.34, 0.61, 20.23], [3.71, 8.46, 20.26], [7.32, 4.62, 20.24], [5.12, 0.04, 21.66], [5.89, 2.63, 21.7], [1.4, 2.65, 21.61], [2.26, 0.03, 21.65], [3.65, 3.87, 21.89], [7.35, 9.21, 22.13], [3.72, 9.28, 22.34], [7.29, 3.82, 22.06], [2.24, 7.94, 22.65], [1.5, 5.29, 22.24], [6.02, 5.32, 22.53], [5.16, 7.95, 22.84], [1.76, 1.36, 23.88], [5.4, 1.25, 23.94], [1.88, 6.38, 23.62], [5.62, 6.48, 24.01], [3.6, 2.67, 23.71], [7.3, 0.27, 23.7], [0.1, 7.03, 24.16], [3.73, 5.86, 23.78], [0.26, 3.49, 23.91], [3.61, 10.08, 23.94], [1.81, 5.29, 25.31], [5.88, 4.85, 25.22], [3.76, 4.02, 25.32], [0.28, 4.29, 25.79], [0.14, 5.54, 27.38], [0.96, 2.75, 26.41], [2.64, 10.38, 49.08], [4.07, 2.98, 47.77], [3.1, 9.83, 47.52], [6.57, 9.72, 46.81], [4.9, 0.33, 47.16], [1.44, 8.8, 47.0], [2.56, 1.13, 46.38], [6.47, 2.55, 46.36], [4.64, 1.97, 46.26], [0.98, 2.12, 45.92], [3.83, 8.88, 45.28], [0.18, 0.33, 45.34], [4.68, 1.1, 44.48], [1.14, 2.98, 44.29], [4.01, 9.89, 43.66], [0.22, 9.99, 43.54], [5.9, 9.19, 43.5], [2.23, 0.39, 43.44], [3.39, 3.04, 42.7], [7.32, 1.15, 42.61], [5.49, 2.11, 42.36], [1.71, 2.15, 42.37], [0.84, 8.98, 41.9], [4.48, 0.22, 41.76], [1.97, 1.44, 40.65], [5.61, 3.09, 40.52], [4.74, 9.92, 40.05], [0.96, 9.96, 40.05], [6.5, 0.51, 39.81], [3.06, 9.04, 39.71], [4.19, 1.27, 39.02], [0.58, 2.89, 38.94], [6.24, 2.12, 38.85], [2.46, 2.15, 38.84], [5.32, 9.09, 38.11], [1.71, 0.5, 38.07], [6.22, 1.24, 37.14], [2.61, 3.06, 37.1], [5.47, 10.0, 36.37], [1.68, 10.03, 36.35], [7.35, 9.25, 36.27], [3.74, 0.47, 36.19], [4.87, 3.11, 35.5], [1.43, 1.23, 35.4], [6.97, 2.19, 35.15], [3.19, 2.23, 35.16], [2.32, 9.06, 34.69], [5.96, 0.3, 34.56], [3.45, 1.52, 33.44], [7.09, 3.17, 33.31], [6.22, 10.0, 32.84], [2.44, 10.04, 32.84], [0.61, 0.58, 32.6], [4.54, 9.12, 32.5], [5.67, 1.33, 31.78], [2.03, 2.91, 31.71], [0.3, 2.21, 31.61], [3.91, 2.25, 31.61], [6.76, 9.14, 30.91], [3.24, 0.58, 30.78], [0.33, 1.29, 29.87], [4.11, 3.2, 29.95], [6.93, 9.95, 29.26], [3.19, 10.1, 29.06], [1.4, 9.47, 28.83], [5.32, 0.51, 28.83], [6.37, 3.26, 28.34], [2.99, 1.32, 28.15], [1.29, 2.38, 28.26], [4.76, 2.28, 27.89], [3.77, 9.13, 27.45], [5.11, 1.98, 26.17], [2.64, 5.17, 49.08], [4.07, 8.19, 47.77], [3.1, 4.62, 47.52], [6.57, 4.52, 46.81], [4.9, 5.54, 47.16], [1.44, 3.59, 47.0], [2.56, 6.34, 46.38], [6.47, 7.76, 46.36], [4.64, 7.18, 46.26], [0.98, 7.33, 45.92], [3.83, 3.67, 45.28], [0.18, 5.54, 45.34], [4.68, 6.3, 44.48], [1.14, 8.19, 44.29], [4.01, 4.69, 43.66], [0.22, 4.78, 43.54], [5.9, 3.98, 43.5], [2.23, 5.6, 43.44], [3.39, 8.24, 42.7], [7.32, 6.36, 42.61], [5.49, 7.32, 42.36], [1.71, 7.36, 42.37], [0.84, 3.77, 41.9], [4.48, 5.43, 41.76], [1.97, 6.64, 40.65], [5.61, 8.3, 40.52], [4.74, 4.71, 40.05], [0.96, 4.75, 40.05], [6.5, 5.71, 39.81], [3.06, 3.83, 39.71], [4.19, 6.48, 39.02], [0.58, 8.1, 38.94], [6.24, 7.33, 38.85], [2.46, 7.36, 38.84], [5.32, 3.88, 38.11], [1.71, 5.71, 38.07], [6.22, 6.45, 37.14], [2.61, 8.27, 37.1], [5.47, 4.79, 36.37], [1.68, 4.82, 36.35], [7.35, 4.05, 36.27], [3.74, 5.68, 36.19], [4.87, 8.32, 35.5], [1.43, 6.44, 35.4], [6.97, 7.4, 35.15], [3.19, 7.44, 35.16], [2.32, 3.85, 34.69], [5.96, 5.51, 34.56], [3.45, 6.72, 33.44], [7.09, 8.38, 33.31], [6.22, 4.79, 32.84], [2.44, 4.83, 32.84], [0.61, 5.79, 32.6], [4.54, 3.91, 32.5], [5.68, 6.57, 31.81], [2.04, 8.2, 31.71], [0.37, 7.38, 31.68], [3.94, 7.47, 31.6], [6.82, 3.98, 30.91], [3.2, 5.83, 30.85], [0.35, 6.62, 29.92], [4.1, 8.4, 29.89], [6.96, 4.94, 29.11], [3.22, 4.94, 29.14], [1.52, 4.2, 29.16], [5.24, 5.84, 28.89], [6.37, 8.46, 28.16], [2.96, 6.53, 28.07], [1.05, 7.28, 28.06], [4.69, 7.52, 27.69], [3.77, 3.9, 27.56], [5.0, 7.17, 25.93]], "largest_force_eV_per_A": 0.03}, "notes_on_the_results": {"warnings": ["Ca₂Nb₂O₇'s bare levels, and so the dipole, are those of its partly filled plane, and may be far from a real surface's. So may the line-up, where the crystals hardly bond.", "LiTa₃O₈'s bare levels, and so the dipole, are those of its partly filled plane, and may be far from a real surface's. So may the line-up, where the crystals hardly bond.", "The joined cell has rearranged, moving an atom of O in Ca₂Nb₂O₇ by 3.5 Å, and another search could end elsewhere."]}, "run_times": ["structure search with the learned potential PET-MAD and D3 (254 atoms): 937 s on 16 vCPUs (AMD EPYC).", "r²SCAN+rVV10 potentials and edges of a bulk crystal in our DFT code, 2 runs (22 to 24 atoms): 10 to 12 s each on 16 vCPUs (AMD EPYC).", "HSE06 band edges of a bulk crystal in our DFT code, 2 runs (22 to 24 atoms): 11 to 12 s each on 60 vCPUs (AMD EPYC).", "r²SCAN+rVV10 relaxation of a slab in our DFT code, 5 runs (110 to 254 atoms): 108 to 1,390 s each on 16 vCPUs (Intel Xeon).", "r²SCAN+rVV10 single point of a slab in our DFT code, 5 runs (110 to 254 atoms): 150 to 534 s each on 16 vCPUs (AMD EPYC, Intel Xeon)."]}